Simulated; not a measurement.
{"formula": "Ba2PN3", "space_group": "P-1", "property": "phonon spectrum", "method": {"name": "harmonic phonons by finite displacements in r²SCAN", "program": "The DFT code for the forces and phonopy 4.13 for the interpolation, with our own scripts for the force constants and sums", "known_error": "In our tests of r²SCAN on insulators without moments, the highest optical frequency at Γ, without any longitudinal shift, was typically 1.3% from the measured one (91 crystals) and the entropy at 298 K 1.2% (62), with nine in ten within about 6 and 4%, but one soft polar mode was 30% too low."}, "notes": ["The force constants are from frozen waves at 8 distinct wavevectors, on a superlattice that is at least 11 Å across.", "The LO–TO splitting is from Born charges and ε∞ found by perturbation theory with r²SCAN.", "The optical frequencies at Γ are without the shift of the longitudinal modes.", "The sums over the modes are given whether or not the crystal survives to each temperature, and leave out anharmonicity and thermal expansion.", "An instability between the calculated wavevectors could be missed, as could a weak one to a uniform strain.", "The Debye temperature is that of a Debye spectrum with the same mean frequency, and can lie far from the usual one, which rests on the sound waves.", "The dispersion's lines are in the reciprocal axes of the conventional cell, and run from Γ up to the wave that doubles the primitive cell. A point with * is interpolated, which is least sure for the lowest branches, and can make a real mode imaginary. At ζ = 0 the longitudinal modes have their shift for that direction.", "Wavevectors q are in the reciprocal axes of the conventional cell.", "The remaining notes are on the crystal's structure and ground state.", "The gap in r²SCAN is typically 20 to 30% too narrow, by our tests."], "values": {"has_imaginary_modes": false, "highest_frequency_cm-1": 996, "optical_frequencies_at_gamma_cm-1": [71, 78, 85, 89, 92, 101, 109, 121, 124, 126, 135, 144, 182, 191, 252, 272, 282, 364, 406, 409, 450, 473, 508, 564, 606, 615, 711, 751, 797, 844, 893, 906, 922], "highest_longitudinal_frequency_at_gamma_cm-1": 996, "frequencies_at_zone_boundary_cm-1": {"q = (0, 1/2, 0)": [46, 51, 56, 72, 75, 86, 91, 105, 107, 112, 121, 124, 142, 146, 168, 198, 199, 244, 270, 299, 360, 405, 410, 448, 473, 510, 569, 607, 617, 704, 751, 799, 849, 908, 933, 968], "q = (0, 0, 1/2)": [48, 54, 60, 62, 77, 80, 88, 99, 112, 119, 119, 129, 136, 142, 149, 157, 219, 236, 266, 300, 367, 418, 427, 448, 467, 520, 558, 609, 620, 744, 778, 799, 873, 908, 912, 937], "q = (1/2, 0, 1/2)": [50, 57, 64, 68, 68, 85, 94, 105, 105, 127, 128, 130, 136, 146, 185, 195, 205, 251, 281, 327, 397, 416, 423, 442, 472, 512, 562, 606, 623, 710, 781, 792, 843, 897, 922, 940], "q = (1/2, 1/2, 1/2)": [51, 58, 64, 71, 78, 83, 94, 98, 109, 111, 116, 132, 143, 164, 182, 207, 210, 236, 295, 307, 374, 401, 425, 448, 474, 516, 566, 611, 624, 716, 785, 794, 853, 900, 903, 922], "q = (0, 1/2, 1/2)": [54, 58, 66, 71, 78, 80, 91, 102, 114, 115, 122, 126, 142, 145, 149, 158, 195, 241, 260, 294, 364, 409, 418, 447, 467, 517, 573, 601, 619, 738, 752, 802, 847, 922, 928, 940], "q = (1/2, 1/2, 0)": [55, 61, 66, 68, 69, 82, 93, 102, 108, 127, 135, 136, 139, 164, 178, 203, 213, 255, 286, 303, 380, 413, 426, 444, 477, 513, 563, 597, 629, 704, 787, 794, 846, 901, 920, 925], "q = (1/2, 0, 0)": [59, 60, 66, 70, 82, 84, 88, 96, 103, 115, 118, 126, 139, 158, 176, 205, 214, 241, 291, 315, 367, 425, 426, 448, 473, 518, 565, 605, 624, 708, 788, 792, 855, 907, 911, 919]}, "dispersion_cm-1": {"(ζ, 0, 0)": {"ζ = 0": [0, 0, 0, 71, 78, 85, 89, 96, 101, 111, 121, 124, 126, 135, 171, 191, 239, 252, 272, 297, 364, 407, 409, 450, 473, 518, 570, 606, 615, 715, 782, 797, 857, 893, 922, 928], "ζ = 1/4*": [38, 46, 63, 71, 74, 76, 91, 98, 107, 109, 121, 126, 137, 138, 174, 196, 227, 249, 287, 299, 369, 411, 422, 450, 474, 519, 566, 604, 620, 712, 783, 797, 856, 897, 920, 923], "ζ = 1/2": [59, 60, 66, 70, 82, 84, 88, 96, 103, 115, 118, 126, 139, 158, 176, 205, 214, 241, 291, 315, 367, 425, 426, 448, 473, 518, 565, 605, 624, 708, 788, 792, 855, 907, 911, 919]}, "(0, ζ, 0)": {"ζ = 0": [0, 0, 0, 71, 78, 86, 89, 92, 101, 119, 121, 126, 135, 143, 182, 191, 194, 252, 272, 322, 364, 406, 409, 450, 473, 509, 577, 606, 615, 714, 751, 797, 846, 893, 922, 992], "ζ = 1/4*": [25, 36, 62, 71, 79, 87, 88, 96, 106, 110, 117, 127, 134, 145, 183, 190, 195, 248, 271, 311, 362, 403, 413, 448, 473, 510, 572, 607, 616, 709, 751, 798, 847, 900, 925, 983], "ζ = 1/2": [46, 51, 56, 72, 75, 86, 91, 105, 107, 112, 121, 124, 142, 146, 168, 198, 199, 244, 270, 299, 360, 405, 410, 448, 473, 510, 569, 607, 617, 704, 751, 799, 849, 908, 933, 968]}, "(0, 0, ζ)": {"ζ = 0": [0, 0, 0, 71, 78, 89, 92, 94, 101, 109, 121, 124, 126, 135, 145, 191, 252, 255, 272, 282, 364, 406, 409, 450, 473, 541, 565, 606, 615, 745, 774, 797, 874, 893, 922, 939], "ζ = 1/4*": [30, 33, 64, 68, 75, 81, 89, 94, 109, 111, 121, 125, 129, 141, 145, 176, 237, 243, 270, 293, 365, 412, 420, 447, 470, 531, 561, 608, 617, 744, 776, 798, 874, 898, 919, 938], "ζ = 1/2": [48, 54, 60, 62, 77, 80, 88, 99, 112, 119, 119, 129, 136, 142, 149, 157, 219, 236, 266, 300, 367, 418, 427, 448, 467, 520, 558, 609, 620, 744, 778, 799, 873, 908, 912, 937]}}, "density_of_states": {"bin_width_cm-1": 50, "percent_of_modes": [3, 18, 17, 7, 5, 4, 2, 3, 8, 3, 3, 3, 5, 0, 3, 5, 2, 2, 7, 1]}, "mean_frequency_cm-1": 363, "mean_frequency_by_element_cm-1": {"Ba": 97, "P": 518, "N": 489}, "debye_temperature_of_the_mean_frequency_K": 697, "widest_gap_cm-1": 73, "branch_groups": [{"branches": 20, "range_cm-1": [0, 327], "kinetic_energy_percent": {"Ba": 60, "N": 31}}, {"branches": 3, "range_cm-1": [360, 430], "kinetic_energy_percent": {"N": 87, "P": 12}}, {"branches": 1, "range_cm-1": [442, 452], "kinetic_energy_percent": {"N": 68, "P": 31}}, {"branches": 1, "range_cm-1": [466, 477], "kinetic_energy_percent": {"P": 71, "N": 29}}, {"branches": 1, "range_cm-1": [508, 541], "kinetic_energy_percent": {"N": 88, "P": 11}}, {"branches": 1, "range_cm-1": [557, 578], "kinetic_energy_percent": {"N": 84, "P": 16}}, {"branches": 2, "range_cm-1": [597, 629], "kinetic_energy_percent": {"N": 78, "P": 22}}, {"branches": 3, "range_cm-1": [702, 803], "kinetic_energy_percent": {"N": 73, "P": 27}}, {"branches": 4, "range_cm-1": [842, 996], "kinetic_energy_percent": {"N": 69, "P": 31}}], "zero_point_energy_meV_per_atom": 67.6, "vibrational_free_energy_meV_per_atom": {"50 K": 67, "100 K": 64, "200 K": 50, "298 K": 28, "600 K": -73, "1000 K": -262}, "vibrational_entropy_J_per_K_mol_atoms": {"50 K": 3.2, "100 K": 8.8, "200 K": 17.7, "298 K": 24.5, "600 K": 39.2, "1000 K": 51.2}, "isochoric_heat_capacity_J_per_K_mol_atoms": {"50 K": 5.7, "100 K": 10.4, "200 K": 15.5, "298 K": 18.7, "600 K": 22.7, "1000 K": 24.1}, "isochoric_specific_heat_at_298_K_J_per_g_K": 0.322, "mean_on_site_force_constant_N_per_m": {"Ba": 91, "P": 632, "N": 254}, "rms_displacement_along_one_axis_at_298_K_Å": {"Ba": 0.098, "P": 0.076, "N": 0.103}, "rms_displacement_along_one_axis_at_0_K_Å": {"Ba": 0.039, "P": 0.042, "N": 0.062}, "rms_displacement_by_axis_at_298_K_Å": {"Ba": {"a": 0.104, "b": 0.096, "c": 0.095}, "P": {"a": 0.08, "b": 0.079, "c": 0.07}, "N": {"a": 0.114, "b": 0.109, "c": 0.091}}}, "structure": {"cell": {"a": 5.942, "b": 6.208, "c": 6.973, "alpha": 72.72, "beta": 66.41, "gamma": 62.31}, "sites": [["Ba", "2i", 0.0752, 0.1921, 0.1602], ["Ba", "2i", 0.3289, 0.5605, 0.3028], ["P", "2i", 0.3744, 0.0552, 0.6797], ["N", "2i", 0.1817, 0.3365, 0.7266], ["N", "2i", 0.3166, 0.9616, 0.4979], ["N", "2i", 0.3914, 0.8489, 0.887]], "relaxed_in": "r²SCAN", "starting_structure": "a guess, made by putting other elements into another crystal's structure, and relaxing or resizing it with learned potentials"}, "ground_state": {"method": "r²SCAN", "program": "dft", "energy_above_hull_meV_per_atom": 0, "magnetic_order": "none"}, "notes_on_the_results": {"notes": ["The zone's boundary is listed only where a wave doubles the cell. The softest mode there has 97% of its kinetic energy on Ba. Ba moves furthest."]}, "run_times": {"this_property": ["r²SCAN single point, 163 runs: from 8 s (12 atoms, 144 k-points) to 31 s (24 atoms, 72 k-points) on 16 vCPUs (AMD EPYC), summing to 45 min.", "r²SCAN DFPT permittivity and Born charges with their ground state (12 atoms, 80 k-points, further k-points of its own for the field's response): 21 s on 16 vCPUs (AMD EPYC).", "phonopy, phonon spectrum and thermal properties from given force constants (12 atoms): 8 s on 4 vCPUs (AMD EPYC).", "phonopy, phonon density of states from given force constants (12 atoms): 3 s on 4 vCPUs (AMD EPYC).", "phonopy, phonon dispersion from given force constants (12 atoms): 4 s on 4 vCPUs (AMD EPYC).", "Together these used 12 vCPU-hours."]}}